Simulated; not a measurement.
{"formula": "Sr2CuAtO6", "space_group": "C2/m", "property": "magnetic ground state among collinear orders", "method": {"name": "r²SCAN", "program": "dft", "known_error": "On oxides and halides that come out as metals without a U in our tests, it told rightly whether a magnet has a net moment or is an antiferromagnet in 25 of 44, and gave moments to 32 of 38 that have no magnetic order."}, "notes": ["The moments are spins alone, and a site's is that within a sphere whose radius is about 0.4 of its atom's shortest bond.", "A label such as O2 counts that element's sites, in the structure's order.", "The values with spin–orbit coupling rest on a further run, with no atom moved and the spins started along c. All the others leave it out.", "Nearly all the compounds of At from which the hull is built are copies of like elements' compounds, so a missing competing phase is likelier than usual.", "Spin–orbit coupling, left out unless a result names it, is strong in At. In our r²SCAN tests it raised four astatides' formation energies by 0.2 eV per At atom, lowered KAtF₄'s by as much, and narrowed the astatides' gaps by up to 0.9 eV.", "Without a U, r²SCAN can turn an insulating oxide or halide with moments into a metal.", "r²SCAN can give a metal moments that are too large, or that the real one lacks, and can choose the wrong order."], "caution": "Some of these results are doubtful; see the notes after them.", "values": {"magnetic_order": "antiferromagnetic", "kind_of_order_is_decided_in_this_method": true, "net_moment_μB_per_formula_unit": 0.0, "site_moments_μB": {"Cu": [0.7, -0.7], "O2": [0.05, -0.05], "O1": [0.04, -0.04]}, "with_spin_orbit": {"sizes_of_spin_moments_μB": {"Cu": 0.6}}, "without_it_on_the_same_k_points": {"sizes_of_spin_moments_μB": {"Cu": 0.66}}, "list_of_orders": [{"order": "the ground state's order (spins opposed in half of the Cu–Cu pairs at 5.68 Å and half at 5.77 Å)", "energy_meV_per_magnetic_atom": -9.6}, {"order": "spins opposed in none of the Cu–Cu pairs at 5.68 Å and all at 5.77 Å", "energy_meV_per_magnetic_atom": -8.5}, {"order": "spins opposed in none of the Cu–Cu pairs at 5.68 Å and half at 5.77 Å", "energy_meV_per_magnetic_atom": -7.6}, {"order": "parallel spins (0.5 μB on Cu)", "energy_meV_per_magnetic_atom": 0}, {"order": "spins opposed in all of the Cu–Cu pairs at 5.68 Å and half at 5.77 Å", "energy_meV_per_magnetic_atom": 27}]}, "structure": {"cell": {"a": 9.935, "b": 5.71, "c": 5.764, "beta": 125.1}, "sites": [["Sr", "4i", 0.2518, 0, 0.7591], ["Cu", "2a", 0, 0, 0], ["At", "2d", 0, 0.5, 0.5], ["O", "4i", 0.2468, 0, 0.3121], ["O", "8j", 0.0363, 0.2455, 0.7912]], "relaxed_in": "r²SCAN", "starting_structure": "a guess, made by putting other elements into another crystal's structure, with its cell estimated from like compounds, by learned potentials and a fit to DFT's volumes"}, "ground_state": {"method": "r²SCAN", "program": "dft", "energy_above_hull_meV_per_atom": 11}, "notes_on_the_results": {"notes": ["By their coarse meshes of k-points, the list's energies can be several meV off.", "The crystal's relaxation began in space group I4/m with 10 atoms in the primitive cell, and didn't keep that symmetry.", "Spins are parallel out to 5.72 Å, and opposed in all of the Cu–Cu pairs at 5.76 Å and in all at 8.10 Å. The spins form alternating (001) layers, 4.7 Å apart.", "This is the lowest state found from six collinear starts. The list's distances and energies, per Cu, are from rougher runs with fewer k-points, on the structure to which parallel spins first relaxed. With the two compared states relaxed and with the full k-points, this state lies 23 meV per Cu below parallel spins. The list leaves out the state without moments, which lies at +47.", "This order ends lower than in the list, after a relaxation that strains the crystal by up to 2.0% and shifts atoms by up to 0.29 Å.", "Parallel spins gain 15.9 meV per Cu by a distortion that changes the crystal's symmetry, to which an opposed order led, and the comparison allows for that."]}}